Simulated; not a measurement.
{"series": "Wet etching by water, helped by H₃PO₄, with 3 further water molecules: Si(OH)₃ bound to SiH₃ through a bridge", "what_changes": "the bridge", "about": "These values are gathered from the members' own records, and the series may have further members that aren't given here. A pair of members is compared in the methods that have both. The methods disagree on it if two put it in opposite orders, each by more than any stated margin, and it's otherwise too close to tell if one is within that margin. Signs are counted likewise. A percentage is null where the mean size is within the margin. Agreement between methods doesn't show that they're right.", "quantities": [{"quantity": "the free-energy barrier at 25 °C, in kJ/mol, as the largest rise from the separate reactants, their complex or an intermediate", "methods_and_checks": ["Each cluster is a free molecule, whose name gives the bond that breaks after a dash, or as atoms 1 and 2 of its SMILES, and one step's rate isn't a film's etch rate. The functionals' values are def2-TZVPD single points by PySCF 2.15.1, in SMD water unless another continuum is named, on B3LYP-D4's structures, which a learned potential proposed, and with B3LYP-D4's vibrations. Any CCSD(T) is Psi4 1.11's DLPNO, with MP2's correction to the basis limit and ωB97M-V's solvation. The separate reactants are the cluster alone, and the etchant with its waters, each at 1 mol/L but for water, which is pure. Every method's barrier is along the path whose top is the lowest found by ωB97M-V, though it may start from a minimum beside that path, and every method's highest free energy is on that same path, which needn't be the lowest by the other methods. These calculations missed their check against measurements. ωB97M-V's barriers are 13 kJ/mol (17%) off on average for molecules in water, and order 49 of 53 clearly different pairs rightly, but its differences are about as far off as the measured ones are large. Against films' etch rates it's 27 kJ/mol (30%) off for Si, Ge and their compounds, and 44 (54%) too low for metals' oxides. It orders only 24 of 35 clear pairs of films rightly, and wrongly makes nitride faster than silica in dilute HF, and Ge slower than Si in H₂O₂.", "Water's own path also runs in such a bath, so a barrier above water's doesn't mean that this etchant slows the step."], "members": [{"member": "Si(OH)₃–OSiH₃", "note": "Associative.", "ωB97M-V": 82.8, "PBE0-D3(BJ)": 79.6, "r²SCAN-D4": 73.4, "LC-ωPBE-D3(BJ)": 83.2, "CCSD(T)": 94.7, "ωB97M-V in C-PCM": 85.5}, {"member": "Si(OH)₃–NHSiH₃", "note": "Associative.", "ωB97M-V": 40.7, "PBE0-D3(BJ)": 40.6, "r²SCAN-D4": 35.1, "LC-ωPBE-D3(BJ)": 41.6, "ωB97M-V in C-PCM": 44.1}, {"member": "Si(OH)₃–N(SiH₃)₂", "note": "Associative.", "ωB97M-V": 76.6, "PBE0-D3(BJ)": 76.6, "r²SCAN-D4": 73.1, "LC-ωPBE-D3(BJ)": 79.0, "ωB97M-V in C-PCM": 74.9}], "agreement": {"margin": 4.0, "all methods": {"on_each_member's_sign": {"agree": 3, "disagree": 0}, "on_each_pair's_order": {"agree": 2, "disagree": 0, "too_close_to_tell": 1}}, "PBE0-D3(BJ) against ωB97M-V": {"on_each_member's_sign": {"agree": 3, "disagree": 0}, "on_each_pair's_order": {"agree": 2, "disagree": 0, "too_close_to_tell": 1}, "mean_difference": -1.1, "mean_absolute_difference_as_percent_of_the_mean_size": 1.6, "mean_absolute_difference_in_changes_between_members_as_percent_of_their_mean_size": 7.6}, "r²SCAN-D4 against ωB97M-V": {"on_each_member's_sign": {"agree": 3, "disagree": 0}, "on_each_pair's_order": {"agree": 2, "disagree": 0, "too_close_to_tell": 1}, "mean_difference": -6.17, "mean_absolute_difference_as_percent_of_the_mean_size": 9.2, "mean_absolute_difference_in_changes_between_members_as_percent_of_their_mean_size": 14.0}, "LC-ωPBE-D3(BJ) against ωB97M-V": {"on_each_member's_sign": {"agree": 3, "disagree": 0}, "on_each_pair's_order": {"agree": 3, "disagree": 0}, "mean_difference": 1.23, "mean_absolute_difference_as_percent_of_the_mean_size": 1.8, "mean_absolute_difference_in_changes_between_members_as_percent_of_their_mean_size": 4.8}, "ωB97M-V in C-PCM against ωB97M-V": {"on_each_member's_sign": {"agree": 3, "disagree": 0}, "on_each_pair's_order": {"agree": 3, "disagree": 0}, "mean_difference": 1.47, "mean_absolute_difference_as_percent_of_the_mean_size": 3.9, "mean_absolute_difference_in_changes_between_members_as_percent_of_their_mean_size": 12.1}}}, {"quantity": "the path's highest free energy above the separate reactants at 25 °C, in kJ/mol", "methods_and_checks": ["Each cluster is a free molecule, whose name gives the bond that breaks after a dash, or as atoms 1 and 2 of its SMILES, and one step's rate isn't a film's etch rate. The functionals' values are def2-TZVPD single points by PySCF 2.15.1, in SMD water unless another continuum is named, on B3LYP-D4's structures, which a learned potential proposed, and with B3LYP-D4's vibrations. Any CCSD(T) is Psi4 1.11's DLPNO, with MP2's correction to the basis limit and ωB97M-V's solvation. The separate reactants are the cluster alone, and the etchant with its waters, each at 1 mol/L but for water, which is pure. Every method's barrier is along the path whose top is the lowest found by ωB97M-V, though it may start from a minimum beside that path, and every method's highest free energy is on that same path, which needn't be the lowest by the other methods. These calculations missed their check against measurements. ωB97M-V's barriers are 13 kJ/mol (17%) off on average for molecules in water, and order 49 of 53 clearly different pairs rightly, but its differences are about as far off as the measured ones are large. Against films' etch rates it's 27 kJ/mol (30%) off for Si, Ge and their compounds, and 44 (54%) too low for metals' oxides. It orders only 24 of 35 clear pairs of films rightly, and wrongly makes nitride faster than silica in dilute HF, and Ge slower than Si in H₂O₂.", "Water's own path also runs in such a bath, so a barrier above water's doesn't mean that this etchant slows the step."], "members": [{"member": "Si(OH)₃–OSiH₃", "ωB97M-V": 82.8, "PBE0-D3(BJ)": 79.6, "r²SCAN-D4": 73.4, "LC-ωPBE-D3(BJ)": 83.2, "CCSD(T)": 94.7, "ωB97M-V in C-PCM": 85.5}, {"member": "Si(OH)₃–NHSiH₃", "ωB97M-V": 40.7, "PBE0-D3(BJ)": 40.6, "r²SCAN-D4": 35.1, "LC-ωPBE-D3(BJ)": 41.6, "ωB97M-V in C-PCM": 44.1}, {"member": "Si(OH)₃–N(SiH₃)₂", "ωB97M-V": 76.6, "PBE0-D3(BJ)": 76.6, "r²SCAN-D4": 73.1, "LC-ωPBE-D3(BJ)": 79.0, "ωB97M-V in C-PCM": 74.9}], "agreement": {"margin": 4.0, "all methods": {"on_each_member's_sign": {"agree": 3, "disagree": 0}, "on_each_pair's_order": {"agree": 2, "disagree": 0, "too_close_to_tell": 1}}, "PBE0-D3(BJ) against ωB97M-V": {"on_each_member's_sign": {"agree": 3, "disagree": 0}, "on_each_pair's_order": {"agree": 2, "disagree": 0, "too_close_to_tell": 1}, "mean_difference": -1.1, "mean_absolute_difference_as_percent_of_the_mean_size": 1.6, "mean_absolute_difference_in_changes_between_members_as_percent_of_their_mean_size": 7.6}, "r²SCAN-D4 against ωB97M-V": {"on_each_member's_sign": {"agree": 3, "disagree": 0}, "on_each_pair's_order": {"agree": 2, "disagree": 0, "too_close_to_tell": 1}, "mean_difference": -6.17, "mean_absolute_difference_as_percent_of_the_mean_size": 9.2, "mean_absolute_difference_in_changes_between_members_as_percent_of_their_mean_size": 14.0}, "LC-ωPBE-D3(BJ) against ωB97M-V": {"on_each_member's_sign": {"agree": 3, "disagree": 0}, "on_each_pair's_order": {"agree": 3, "disagree": 0}, "mean_difference": 1.23, "mean_absolute_difference_as_percent_of_the_mean_size": 1.8, "mean_absolute_difference_in_changes_between_members_as_percent_of_their_mean_size": 4.8}, "ωB97M-V in C-PCM against ωB97M-V": {"on_each_member's_sign": {"agree": 3, "disagree": 0}, "on_each_pair's_order": {"agree": 3, "disagree": 0}, "mean_difference": 1.47, "mean_absolute_difference_as_percent_of_the_mean_size": 3.9, "mean_absolute_difference_in_changes_between_members_as_percent_of_their_mean_size": 12.1}}}]}